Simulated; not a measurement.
{"formula": "PIO4", "space_group": "C2/c", "property": "effective masses", "method": {"name": "r²SCAN without spin–orbit coupling or phonons, as the bare bands' conductivity masses, averaged over each edge's carriers at 300 K", "program": "The DFT code and BoltzTraP2 26.3.1", "known_error": "In our tests against HSE06 with spin–orbit coupling, r²SCAN's mean masses were 8% off for the electrons of 12 semiconductors and 13% off for the holes of nine, which were mostly too light."}, "notes": ["A carrier's mass is the harmonic mean over directions.", "The distance to the next band is the least at one k-point, among the states within 0.1 eV of the edge.", "Coordinates of k are in the reciprocal axes of the conventional cell.", "The remaining notes are on the crystal's structure and ground state.", "The gap in r²SCAN is typically 20 to 30% too narrow, by our tests."], "caution": "The crystal's structure or ground state is in some doubt; see the notes after the results.", "structure": {"cell": {"a": 8.704, "b": 4.7, "c": 8.742, "beta": 91.79}, "sites": [["P", "4e", 0, 0.0509, 0.25], ["I", "4c", 0.25, 0.25, 0], ["O", "8f", 0.0365, 0.2432, 0.1121], ["O", "8f", 0.1411, 0.137, 0.7873]], "relaxed_in": "r²SCAN", "starting_structure": "a guess, made by putting other elements into another crystal's structure, and relaxing or resizing it with learned potentials"}, "values": {"electron_mass_mₑ": 1.3, "electron_masses_by_direction_mₑ": {"at 15° from [10−1]": 0.62, "at 15° from [101]": 2.8, "along b": 2.9}, "electron_density_of_states_mass_mₑ": 1.6, "effective_density_of_conduction_states_at_300_K_per_cm3": 5.3e+19, "conduction_bottom_at": "zone-boundary point k = (1, 0, 0)", "distance_to_the_next_conduction_band_eV": 0.59, "hole_mass_mₑ": 2.6, "hole_masses_by_direction_mₑ": {"at 12° from [101]": 1.6, "along b": 2.8, "at 12° from [10−1]": 4.9}, "hole_density_of_states_mass_mₑ": 4.0, "effective_density_of_valence_states_at_300_K_per_cm3": 2e+20, "valence_top_at": "near k = (0.67, 0, 0.42)", "distance_to_the_next_valence_band_eV": 0.12}, "ground_state": {"method": "r²SCAN", "program": "dft", "energy_above_hull_meV_per_atom": 0, "magnetic_order": "none"}, "notes_on_the_results": {"notes": ["The remaining notes are on the crystal's structure and ground state.", "The crystal's relaxation moved far from the starting structure."]}, "run_times": {"this_property": ["r²SCAN single point with band energies, 5 runs (12 atoms, 48 k-points): from 8 s (bands at 95 k-points) to 11 s (bands at 288 k-points) on 16 vCPUs (AMD EPYC), summing to 46 s.", "r²SCAN single point with band energies (12 atoms, 48 k-points, bands at 1 k-point): 7 s on 4 vCPUs (Intel Xeon).", "BoltzTraP2, band interpolation and Boltzmann transport (12 atoms, 4 bands, 612 irreducible k-points): 8 s on 4 vCPUs (Intel Xeon).", "Together these used 13 vCPU-minutes."]}}